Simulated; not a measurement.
{"reaction": "IrF6 + HCOOH → Ir(HCOO)F5 + HF", "what": "Protolysis in the gas: the HCOO of HCOOH takes the place of F on Ir, and that leaves with its H.", "abbreviations": {"HCOO": "formate"}, "about": "One reaction of two uncharged molecules in the gas. The first is a precursor for atomic layer or chemical vapour deposition, a fragment of one or the product of its earlier exchanges, and the other a co-reactant, etchant, by-product or radical that it may meet. Such reactions run where doses overlap, and are only analogues of those on a surface. The reaction was listed by rule, so the same pair may react faster in another way, and its molecules may never have been made. Each is taken as a monomer, though some, such as BH3 and many of Al's, dimerise. Formulas show which atoms are joined, and no multiple bonds.", "method": {"program": "PySCF 2.15.1, in Gaussian basis sets with density fitting. Elements beyond Kr have scalar-relativistic core potentials, and lighter ones no relativity.", "search": "The learned potential OrbMol-v2 searched each molecule's shapes, conformers and spins. It sought the path from random guesses with the bonds half made, and by drawing the free molecules together, and followed each saddle down on both sides. Isomers of one complex are taken to interconvert freely.", "structures": "The lowest few forms of each molecule and the lowest path's saddles were relaxed in ωB97X-D3(BJ), in def2-TZVP with def2-SVP on C and H. So were that path's intermediates, and the reactants' complex and the deepest one where the potential binds them by over 34 kJ/mol, in one whole spin. That functional also gave the harmonic vibrations (by finite differences), the dipoles, the Mayer bond orders and the Hirshfeld charges, whose free atoms are spherical, spin-restricted Hartree–Fock ones.", "energies": "Single points on those structures in def2-TZVPD, with no counterpoise correction. ωB97M-V is the main method, and each molecule has the spin that is lowest in it. Open shells are unrestricted, and so is a singlet saddle, pair's complex or molecule with a partly filled d shell, where ωB97X-D3(BJ) finds that lower. Those states were tested for stability only in that functional, from which the others start. The d⁰ molecules of Cr, Ru and Os were tested too, unless a doubt says otherwise, but are taken as open shells only where all four functionals prefer that by 8 kJ/mol or more, since exact exchange favours it. Other singlet molecules are restricted and untested. r²SCAN has no exact exchange, and usually puts barriers too low. Spin–orbit coupling is left out, but for the levels of free O, OH and halogen atoms, which are from separate first-order PBE0 runs in our DFT code.", "CCSD(T)": "On restricted Hartree–Fock orbitals with a frozen core, in def2-TZVPP, plus MP2's change on going to def2-QZVPP. It isn't extrapolated to a complete basis. Transition metals' outer s and p shells, and the d shells of Ga to Br and In to I, are correlated in these valence bases with no counterpoise correction, which overbinds their saddles and complexes (by up to 26 kJ/mol, or 39%, in a few tests in MP2).", "thermal_terms": "Ideal gases at 1 bar, of rigid rotors with unscaled harmonic vibrations, each in one conformer. The entropy of modes under about 100 cm⁻¹ is damped by Grimme's formula. All the methods share these terms.", "rates": "Transition-state theory from the free reactants over each saddle, with Eckart's tunnelling. That is in series with their meeting, as hard spheres 5 Å across, and with the products' parting, by detailed balance with such a meeting (or for a single product, with its falling apart at kT/h). They're forward rates, in the limit of high pressure, with any complex in a steady state. An error of 10 kJ/mol changes one eightfold at 300 °C. The shared entropies' error can be tenfold too, and isn't in the spread."}, "known_errors": ["Against measurements on small molecules, ωB97M-V missed three of our five marks. Its reaction enthalpies are off by 7 kJ/mol on average (8%) in 27 cases with no transition metal, which passed, and by 20 (24%) in 14 with one, which missed. Its 16 rates of abstraction are off threefold on average, which passed. Its 12 other rates are off twentyfold, and their changes between like cases by 106%, which missed. The worst are its only two of transition metals: Ti(NMe2)4 with NH3 is ten million times too slow, for no known reason, and Fe(CO)4 with H2, which changes spin, 20,000 times too fast. Its 20 activation energies are off by 7 kJ/mol (42%), which missed. In that order CCSD(T), which lacks that Ti case, is off by 6%, 16%, elevenfold, eightfold and 21%. Four more cases have no calculated rate. Nearly all the rates are of silanes and germanes, and none is of Mo, W, Ru, Rh or Ir, nor of an exchange between centres, a silylation, an addition to an oxo or a transfer of O.", "In 47 random cases with a rate, most of them small, a separate search from other random starts gave one over ten times higher in 1 (2%), by 300,000 times, and over ten times lower in 2.", "DFT refines only the potential's lowest saddle for a stage, unless that fails. "], "molecules": {"IrF6": {"spin": "quartet", "reacting_bonds": ["Ir–F 1.83 Å, order 0.96"], "charges_e": ["Ir +0.87"], "dipole_D": 0.0, "symmetry_number": 24}, "HCOOH": {"spin": "singlet", "reacting_bonds": ["H–O 0.97 Å, order 0.95"], "dipole_D": 1.52, "symmetry_number": 1}, "Ir(HCOO)F5": {"spin": "quartet", "other_spins_over_it_kJ_mol": {"doublet, as one determinant that mixes spins (⟨S²⟩ is 1.74 in ωB97M-V), so the pure spin's gap can be far from this": {"ωB97M-V": 30.4, "PW6B95-D3(BJ)": 14.8, "PBE0-D3(BJ)": 12.0, "r²SCAN-D4": 8.4}}, "reacting_bonds": ["Ir–O 2.03 Å, order 0.54; summed over that group's 2 donor atoms, 0.60"], "charges_e": ["Ir +0.71"], "dipole_D": 6.29, "symmetry_number": 1}, "HF": {"spin": "singlet", "reacting_bonds": ["H–F 0.93 Å, order 0.97"], "dipole_D": 1.9, "symmetry_number": 1}}, "reaction_enthalpy_at_298_K_kJ_mol": {"ωB97M-V": 30.7, "PW6B95-D3(BJ)": 32.4, "PBE0-D3(BJ)": 40.1, "r²SCAN-D4": 44.8, "CCSD(T)": 48.3, "range": "17.6 kJ/mol, 45% of their mean size", "signs": "agree"}, "of_which_zero_point_kJ_mol": -11.5, "reaction_entropy_at_298_K_J_mol_K": -2.5, "ωB97M-V_reaction_free_energy_at_1_bar_kJ_mol": {"100 °C": 31.9, "200 °C": 32.1, "300 °C": 32.2, "400 °C": 32.1}, "paths": [{"whole_spin": "quartet", "tries": 240, "path": "The lowest found. A lower one may exist.", "stages": [{"saddle_between": "the reactants' complex and the products' complex, by descents in DFT", "imaginary_mode_cm-1": "152i", "enthalpy_over_the_free_reactants_at_298_K_kJ_mol": {"ωB97M-V": 114.2, "PW6B95-D3(BJ)": 129.0, "PBE0-D3(BJ)": 145.8, "r²SCAN-D4": 173.4, "range": "59.2 kJ/mol, 42% of their mean size", "signs": "agree"}, "of_which_zero_point_kJ_mol": -11.9, "entropy_at_298_K_J_mol_K": -120.0, "parting": ["Ir–F 2.52 Å, order 0.18", "H–O 1.80 Å, order 0.03"], "forming": ["Ir–O 2.63 Å, order 0.12", "H–F 0.94 Å, order 0.91"], "charge_on_the_first_reactants_atoms_e": -0.36, "spin_on_them": 1.99, "structure_Å": "Ir 0.00 0.00 0.00; F 1.80 -0.26 0.33; F 0.42 1.35 -1.20; F 1.06 -1.03 -2.04; F -0.08 1.23 1.35; F -0.46 -1.34 1.23; F -1.84 0.26 -0.29; O -2.74 -3.47 -1.15; C -2.03 -2.47 -0.76; H -2.50 -2.01 0.15; O -1.00 -2.07 -1.27; H 0.47 -1.74 -2.25"}], "lowest_complexes_found": [{"what": "the products' complex", "enthalpy_over_the_free_reactants_at_298_K_kJ_mol": {"ωB97M-V": -2.0, "PW6B95-D3(BJ)": 16.5, "PBE0-D3(BJ)": 24.3, "r²SCAN-D4": 34.8, "range": "36.8 kJ/mol, 190% of their mean size", "signs": "too near zero to tell"}, "entropy_at_298_K_J_mol_K": -119.7, "parting": ["Ir–F 3.59 Å, order 0.02", "H–O 3.66 Å, order 0.00"], "forming": ["Ir–O 2.06 Å, order 0.47", "H–F 0.96 Å, order 0.88"], "charge_on_the_first_reactants_atoms_e": -0.44, "spin_on_them": 2.0}]}], "rates": {"°C": [100, 200, 300, 400], "log10_rate_constant_cm3_per_molecule_and_s": {"ωB97M-V": [-28.8, -25.2, -22.9, -21.2], "PW6B95-D3(BJ)": [-30.8, -26.9, -24.2, -22.4], "PBE0-D3(BJ)": [-33.2, -28.7, -25.8, -23.7], "r²SCAN-D4": [-37.0, -31.8, -28.3, -25.8], "range": [8.2, 6.6, 5.4, 4.6]}, "ωB97M-V_log10_chance_per_collision": [-19.3, -15.8, -13.5, -11.9], "ωB97M-V_limited_at_300_°C_by": "a saddle", "ωB97M-V_tunnelling_factor_at_the_highest_saddle": [1.0, 1.0, 1.0, 1.0]}, "doubts": ["An open 5d shell has strong spin–orbit coupling, which is left out, and can move these energies by tens of kJ/mol."], "run_times": ["search over shapes, conformers and spins, with the learned potential OrbMol-v2, 4 runs (2 to 10 atoms): 12 to 92 s each on 4 vCPUs (AMD EPYC, Intel Xeon).", "ωB97X-D3(BJ) relaxations and vibrations, and single points in four functionals, in PySCF (7 atoms): 3,245 s on 16 vCPUs (AMD EPYC).", "ωB97X-D3(BJ) relaxations and vibrations, and single points in four functionals, in PySCF, 2 runs (2 to 5 atoms): 10 to 63 s each on 4 vCPUs (AMD EPYC).", "ωB97X-D3(BJ) relaxations and vibrations, and single points in four functionals, in PySCF (10 atoms): 8,795 s on 8 vCPUs (AMD EPYC).", "search for a reaction's path, with the learned potential OrbMol-v2, 2 runs (12 atoms): 436 to 478 s each on 16 vCPUs (AMD EPYC).", "ωB97X-D3(BJ) saddle search and vibrations, and single points in four functionals, in PySCF (12 atoms): 5,321 s on 16 vCPUs (AMD EPYC).", "ωB97X-D3(BJ) relaxation of a complex, its vibrations, and single points in four functionals, in PySCF (12 atoms): 3,786 s on 16 vCPUs (Intel Xeon).", "ωB97X-D3(BJ) relaxation of a complex, in PySCF (12 atoms): 2,542 s on 16 vCPUs (AMD EPYC).", "CCSD(T) in a triple-zeta basis, and MP2 in that and a quadruple-zeta one, in PySCF (7 atoms): 3,029 s on 16 vCPUs (AMD EPYC).", "CCSD(T) in a triple-zeta basis, and MP2 in that and a quadruple-zeta one, in PySCF, 2 runs (2 to 5 atoms): 4 to 26 s each on 4 vCPUs (AMD EPYC).", "CCSD(T) in a triple-zeta basis, and MP2 in that and a quadruple-zeta one, in PySCF (10 atoms): 15,955 s on 32 vCPUs (AMD EPYC)."]}